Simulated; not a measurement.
{"formula": "MnRh6SiAs3", "space_group": "P-6m2", "property": "magnetic ground state among collinear orders", "method": {"name": "r²SCAN", "program": "dft", "known_error": "On metals of V to Ni other than oxides and halides in our tests, it told rightly whether a magnet has a net moment or is an antiferromagnet in 82 of 96, made strong magnets' net moments 14% too large on average, and gave moments to 13 of 22 that have no magnetic order. Its competing phases and elements may have used any of our builds. Put on one zero, their energies agreed within 0.13 meV per atom in nine of ten, but about one magnetic run in fifty ended in another state."}, "notes": ["The moments are spins alone, and a site's is that within a sphere whose radius is about 0.4 of its atom's shortest bond.", "A label such as Rh1 counts that element's sites, in the structure's order.", "Moments that are too large can reverse the polarisation's sign, as they do in iron.", "In our tests r²SCAN made most magnetic metals' net moments too large, a few by over half. A weak moment can be several times too large, and even a large one may not be real."], "caution": "Some of these results are doubtful; see the notes after them.", "structure": {"cell": {"a": 7.206, "c": 3.602}, "sites": [["Mn", "1a", 0, 0, 0], ["Rh", "3j", 0.5334, 0.4666, 0], ["Rh", "3k", 0.1974, 0.8026, 0.5], ["Si", "1c", "1/3", "2/3", 0], ["As", "3k", 0.814, 0.186, 0.5]], "relaxed_in": "r²SCAN", "starting_structure": "a guess, made by putting other elements into another crystal's structure, and relaxing or resizing it with learned potentials"}, "values": {"magnetic_order": "ferromagnetic", "kind_of_order_is_decided_in_this_method": true, "net_moment_μB_per_formula_unit": 4.7, "magnetisation_T": 0.34, "site_moments_μB": {"Mn": 4.42, "Rh1": 0.04, "Rh2": 0.06}, "spin_polarisation_at_fermi_level_percent": -17, "list_of_orders": [{"order": "parallel spins", "energy_meV_per_magnetic_atom": 0}, {"order": "spins opposed in half of the Mn–Mn pairs at 3.60 Å and 1/4 at 7.21 Å", "energy_meV_per_magnetic_atom": 8.0}, {"order": "spins opposed in none of the Mn–Mn pairs at 3.60 Å and half at 7.21 Å", "energy_meV_per_magnetic_atom": 17.9}, {"order": "spins opposed in all of the Mn–Mn pairs at 3.60 Å and none at 7.21 Å", "energy_meV_per_magnetic_atom": 31}]}, "ground_state": {"method": "r²SCAN", "program": "dft", "energy_above_hull_meV_per_atom": 5}, "notes_on_the_results": {"notes": ["By their coarse meshes of k-points, the list's energies can be several meV off.", "The polarisation is averaged over about 0.1 eV, and is negative since it favours the minority spin.", "This is the lowest state found from five collinear starts. The list's distances and energies, per Mn, are from rougher runs with fewer k-points, on the structure relaxed from parallel spins. With the two compared states relaxed and with the full k-points, the best other state of short period (spins opposed in none of the pairs at 3.60 Å and half at 7.21 Å) lies 16.9 meV per Mn higher. An order that turns over less often, as with two layers up and two down, or unevenly, as with one spin in four, lies closer to parallel spins, at +9.9 meV per Mn with the full k-points, but isn't counted as the best other state. The list leaves out further states, from +35 up."]}}